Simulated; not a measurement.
{"formula": "MnCr2Te4", "space_group": "Fd-3m", "property": "magnetocrystalline anisotropy and orbital moments", "method": {"name": "r²SCAN with spin–orbit coupling, by second variation with a local stand-in for r²SCAN's exchange–correlation kernel in the spins' response", "program": "dft", "known_error": "We haven't tested its orbital moments against measurements."}, "notes": ["Orbital moments are means over a site's atoms, within atomic spheres, in second variation, and positive where parallel to the atom's spin.", "The finest k-mesh has 125 points, with 204 empty bands and a smearing of 0.1 eV.", "The remaining notes are on the crystal's structure and ground state.", "r²SCAN+rVV10 can give a metal moments that are too large, or that the real one lacks, and can choose the wrong order."], "caution": "The crystal's structure or ground state is in some doubt; see the notes after the results.", "values": {"anisotropy_constant_MJ_per_m3": null, "spin_magnetisation_T": 0.68, "orbital_moments_μB": {"spins along a": {"Mn": 0.027, "Cr": 0.015, "Te": 0.012}}}, "structure": {"origin_choice": 2, "cell": {"a": 11.465}, "sites": [["Mn", "8a", 0.125, 0.125, 0.125], ["Cr", "16d", 0.5, 0.5, 0.5], ["Te", "32e", 0.2602, 0.2602, 0.2602]], "relaxed_in": "r²SCAN+rVV10", "starting_structure": "a guess, made by putting other elements into another crystal's structure, and relaxing or resizing it with learned potentials"}, "ground_state": {"method": "r²SCAN+rVV10", "program": "dft", "energy_above_hull_meV_per_atom": 0, "magnetic_order": "ferromagnetic"}, "notes_on_the_results": {"notes": ["Spin–orbit coupling is added to the collinear state by second variation. In r²SCAN the spin moments within atomic spheres are Mn 4.28, Cr 3.28, Te −0.13 μB.", "The crystal and its order are cubic, so to second order in the coupling no direction is favoured. The fourth-order constant that is left isn't calculated. In a metal it is usually some hundredths of a MJ/m³, but can be much more where an atom has a large orbital moment.", "The remaining notes are on the crystal's structure and ground state.", "The Mn ions lie on a symmetry axis and, by a rough count from the net moment, may have their d level partly filled, and no run started from a Jahn–Teller distortion that alternates from ion to ion. So r²SCAN+rVV10 could have missed a gap that needs such a distortion, or an order of the orbitals or charges.", "The ground state's bands, in r²SCAN+rVV10, touch or overlap only slightly, and that functional can close a real gap.", "Spin–orbit coupling takes the ground state's density of states at the Fermi level from 0.07 to 0.11 per eV per atom."]}, "run_times": {"this_property": ["r²SCAN single point with force-theorem magnetic anisotropy (14 atoms, 5×5×5 k-mesh, spin-polarised): 52 s on 16 vCPUs (Intel Xeon)."]}}